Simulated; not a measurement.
{"formula": "Y4TiO4Se4", "space_group": "C2/m", "property": "elastic stiffness", "method": {"name": "r²SCAN, from the stresses under strains of about 1% with the atoms relaxed, at 0 K", "program": "dft", "known_error": "In our tests of r²SCAN on semiconductors and insulators without moments, the bulk modulus was typically 6% from the measured one (167 crystals), and the shear modulus 4%, mostly too high (57)."}, "notes": ["The constants are the independent ones, in Voigt's notation, with x along a and y in the plane of a and b.", "The first three moduli are a polycrystal's, as Hill's means of Reuss's and Voigt's bounds, and they give the sound speeds and the Debye temperature. The hydrostatic bulk modulus is a single crystal's, in the limit of zero pressure. The minimum conductivity is Cahill's estimate of what vibrations alone would carry in the same solid fully disordered, at high temperature, and isn't the crystal's.", "An elastically stable crystal can still have unstable vibrations."], "values": {"bulk_modulus_GPa": 81.0, "shear_modulus_GPa": 43.5, "young_modulus_GPa": 111, "poisson_ratio": 0.27, "elastically_stable": true, "elastic_constants_GPa": {"C11": 120, "C12": 46.2, "C13": 55.9, "C22": 184, "C23": 41.1, "C33": 148, "C44": 42.9, "C55": 42.8, "C66": 35.2, "C15": 5.3, "C25": -2.5, "C35": 13.6, "C46": 0.2}, "density_g_per_cm3": 5.24, "hydrostatic_bulk_modulus_GPa": 79.9, "bulk_modulus_bounds_GPa": [79.9, 82.0], "shear_modulus_bounds_GPa": [42.2, 44.8], "universal_anisotropy_index": 0.33, "bulk_over_shear_modulus": 1.86, "young_moduli_along_x_y_z_GPa": [93.7, 162, 116], "linear_compressibilities_along_x_y_z_per_TPa": [5.29, 3.18, 4.05], "longitudinal_sound_speed_km_per_s": 5.15, "transverse_sound_speed_km_per_s": 2.88, "mean_sound_speed_km_per_s": 3.21, "debye_temperature_K": 357, "minimum_lattice_thermal_conductivity_W_per_m_K": 0.85}, "structure": {"cell": {"a": 15.686, "b": 3.719, "c": 9.623, "beta": 117.78}, "sites": [["Y", "4i", 0.2227, 0, 0.3284], ["Y", "4i", 0.4745, 0, 0.6688], ["Ti", "2a", 0, 0, 0], ["O", "4i", 0.0519, 0, 0.2223], ["O", "4i", 0.3173, 0, 0.59], ["Se", "4i", 0.1162, 0, 0.6332], ["Se", "4i", 0.3774, 0, 0.9837]], "relaxed_in": "r²SCAN", "starting_structure": "a guess, made by putting other elements into another crystal's structure, and relaxing or resizing it with learned potentials"}, "ground_state": {"method": "r²SCAN", "program": "dft", "energy_above_hull_meV_per_atom": 0, "magnetic_order": "none"}, "notes_on_the_results": {"notes": ["The remaining notes are on the crystal's structure and ground state.", "At its size, the gap in r²SCAN is typically 20 to 40% too narrow, by our tests, and can be under half the real one."]}, "run_times": {"this_property": ["r²SCAN relaxation in a fixed cell for the elastic constants, 9 runs (13 atoms, 225 k-points): from 23 s to 67 s (both of those: 5 steps) on 16 vCPUs (AMD EPYC), summing to 5.9 min.", "r²SCAN single point for the elastic constants (13 atoms, 225 k-points): 9 s on 16 vCPUs (AMD EPYC).", "Together these used 96 vCPU-minutes."]}}